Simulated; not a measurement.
{"material": "Pm-3m MgAu(111) on Cmcm La₃TaO₇(110)", "family": "metals on semiconductors and insulators", "design": {"substrate": "La3TaO7", "film": "MgAu", "fit": 1}, "method": "One abrupt interface between two stoichiometric slabs in vacuum, at 0 K, with the film strained to the substrate. Indices are on the axes of each space group's standard setting. Each crystal was relaxed beforehand in r²SCAN+rVV10 in VASP. The learned potential PET-MAD ranked its faces and endings, and with D3 chose the arrangement, and but for magnetic metals and some other magnets set the film's thinning and inner displacements and each slab's far face, which DFT holds as they are. r²SCAN+rVV10 in our DFT code (PAW, 480 eV, dipole correction) relaxed up to 6 Å on each side of the interface, and the same atoms of each slab alone, for up to three pairs of endings. The values are those of the pair with the highest work of separation less the cost of its two cuts, which is the potential's less what the bare slabs gain in DFT. Band edges are those of the unstrained bulk crystals in HSE06, plus any spin–orbit shift from r²SCAN in VASP, lined up by the atoms' potentials in each slab's middle, and followed to the interface along any field there.", "check_against_measurements": {"summary": "The barriers were compared with published measurements on 249 pairs, whatever face was measured and with a pair's two barriers related by its measured gap, and were 0.45 eV off for electrons and 0.53 for holes (root mean square), with the largest misses on wide gaps. Their differences between two substrates under one metal beat predicting none, though for electrons only narrowly without the gaps of over 5 eV, but those between two metals on one substrate didn't: they were 0.44 eV off against 0.38, though 70% of those measured at 0.2 eV or more had the right sign. The works were compared with those of 62 pairs, mostly from liquid drops on ceramics or glass and then raised by 28% (the median by which the solid metals' calculated surface energies exceed their liquids' measured surface tensions), and were 0.76 J/m² too high on average, most of all on nitrides, SiC and diamond, and their differences were worse than predicting none (1.04 against 0.54 J/m²). The dipole is unchecked. Where two metals' barriers were calculated to differ by 0.65 eV or more, the measured difference was typically a third of that, so a ranking of metals is the calculation's, and may not hold in real contacts. The 25 electron barriers that were calculated at 0.6 eV or less, with 1.5 eV or more for holes, were 0.5 eV too low on average. About a fifth of the library was added after this comparison: most of its magnets, ordered alloys and semimetals, every crystal of over 24 atoms, and those with Pr, Nd or a noble gas. Eleven electron barriers with those metals, seven of them Cr's, were then 0.77 eV off, or 0.43 without Cr on BN, which was 2.2 eV too low. Three more were stopped unfinished.", "properties": {"electron barrier": {"bar": "missed, with an error in a change of substrate of 0.63 eV, against a bar of 0.40 and 1.31 for predicting no change", "least_change_taken_as_resolved": "0.65 eV"}, "hole barrier": {"bar": "missed, with an error in a change of substrate of 0.80 eV, against a bar of 0.40 and 1.71 for predicting no change", "least_change_taken_as_resolved": "0.8 eV"}}, "failed": {"a barrier's change between two metals on one substrate": "an error of 0.44 eV, against a bar of 0.40 and 0.38 for predicting no change", "work of separation": "an error in a change of 1.04 J/m², against a bar of 0.45 and 0.54 for predicting no change"}}, "known_limit": "Against measurements of liquid metals on crystals with a gap, this method's works of separation did worse than predicting no change. They are those of ideal, clean faces, and can be many times the measured ones, above all on diamond, SiC and nitrides.", "warnings": ["Nothing tests how far the two crystals would react in time, or whether this interface could be grown. Other faces, endings or oxygen contents can give very different values."], "caution": "Some of these results are doubtful; see the notes after them.", "substrate": {"formula": "La3TaO7", "space_group": "Cmcm", "lattice_lengths_A": [11.17, 7.529, 7.749], "face": "(110)", "cells_in_the_ending": 1, "outer_planes_before_relaxing": "La, LaO at 0.6 Å, O₃ at 1.1 Å, LaO₃ at 2.8 Å (the cut goes through a plane of La₂, and leaves it partly filled, with La)", "on_the_relaxed_bare_face": "each element's outermost atom lies at a depth of 0.0 Å for La, 0.2 Å for O and 2.8 Å for Ta", "hse06_gap_eV": 4.93, "r2scan_rvv10_gap_without_spin_orbit_coupling_eV": 3.94, "spin_orbit_coupling_included": true, "bare_ionisation_energy_eV": 4.75, "bare_electron_affinity_eV": -0.18}, "film": {"formula": "MgAu", "space_group": "Pm-3m", "lattice_lengths_A": [3.253, 3.253, 3.253], "face": "(111)", "cells_in_the_ending": 1, "outer_planes_before_relaxing": "Mg, Au at 0.9 Å, Mg at 1.9 Å, Au at 2.8 Å", "on_the_relaxed_bare_face": "each element's outermost atom lies at a depth of 0.0 Å for Mg and 0.9 Å for Au", "note": "The lattice lengths are the unstrained crystal's, and the bare levels the strained film's.", "bare_work_function_eV": 3.51}, "fit": "6 cells of MgAu(111) on 2 of La₃TaO₇(110), with [1-21] along [001], in 104.4 Å² and 216 atoms; the film is strained by −2.4% and −2.8% in the plane and +2.1% along its normal", "values": {"electron_barrier_eV": 1.36, "hole_barrier_eV": 3.57, "work_of_separation_J_per_m2": 1.4, "shortest_distance_across_A": 1.9, "interface_dipole_eV": 2.33}, "standard_errors": {"work_of_separation_J_per_m2": 0.07, "electron_barrier_eV": 0.49, "hole_barrier_eV": 0.49, "interface_dipole_eV": 0.5}, "definitions": {"electron_barrier_eV": "The substrate's conduction edge less the Fermi level.", "hole_barrier_eV": "The Fermi level less the substrate's valence edge.", "work_of_separation_J_per_m2": "The energy to part the interface into two relaxed slabs, with the film still strained.", "shortest_distance_across_A": "The shortest distance between an atom of the substrate and one of the film.", "interface_dipole_eV": "How far joining raises the film's levels against the substrate's, from where a common vacuum level puts them.", "standard_errors": "Rough allowances for tied endings, a field in a slab, charge in r²SCAN's bands or a semimetal's gap on the k-mesh. They aren't statistical, and leave out the method's own error."}, "search": ["the learned potential PET-MAD, with D3's dispersion, relaxed 96 placings of 6 pairs of endings, and has a work of separation of 1.46 J/m² for this one", "La₃TaO₇ ends, before relaxing and in one cell of its face, in La, LaO at 0.6 Å, O₃ at 1.1 Å, LaO₃ at 2.8 Å (the cut goes through a plane of La₂, and leaves it partly filled, with La)", "MgAu ends, before relaxing and in one cell of its face, in Mg, Au at 0.9 Å, Mg at 1.9 Å, Au at 2.8 Å"], "other_endings": ["in the same DFT with La₃TaO₇ ending in O, La at 0.7 Å, La at 1.1 Å, O₃ at 1.8 Å (the cut goes through a plane of La₂, and leaves it partly filled, with La) and MgAu ending in Au, Mg at 0.9 Å, Au at 1.9 Å, Mg at 2.8 Å, which ranks 0.03 J/m² behind: electron barrier 2.33 eV, hole barrier 2.60 eV, dipole +1.32 eV and work of separation 1.27 J/m², with a bare ionisation energy of 5.67 eV for La₃TaO₇, a bare work function of 4.40 eV for MgAu and Mg–O nearest across (its joined cell's furthest atom, of Au, moved 3.67 Å; less sure, for a rearranged joined cell)", "in the same DFT with La₃TaO₇ ending in O, La at 0.7 Å, La at 1.1 Å, O₃ at 1.8 Å (the cut goes through a plane of La₂, and leaves it partly filled, with La), which ranks 0.40 J/m² behind: electron barrier 1.78 eV, hole barrier 3.15 eV, dipole +0.99 eV and work of separation 0.90 J/m², with a bare ionisation energy of 5.67 eV for La₃TaO₇ and Mg–O nearest across (its joined cell's furthest atom, of O, moved 1.18 Å)", "another pair of endings ties with the first, in this ranking or in the potential's alone, so its values could have come first"], "bonding": "shortest distance across 1.90 Å (Mg–O, the film's atom first); contacts within 1.17 times their covalent radii and 0.7 Å of both atoms' shortest: Mg–O 5.7 per nm² at 1.90–2.09 Å, Au–La 7.7 per nm² at 3.17–3.84 Å, Mg–La 5.7 per nm² at 3.54–3.88 Å", "structure": {"cell_A": [[0.0, 7.749, 0.0], [-13.471, 0.0, 0.0], [0.0, 0.0, 46.08]], "symbols": "La La O O O O O O O La Ta Ta La O O O O O O O La La La La O O O O O O O La Ta Ta La O O O O O O O La La La La O O O O O O O La Ta Ta La O O O O O O O La La La La O O O O O O O La Ta Ta La O O O O O O O La La La La O O O O O O O La Ta Ta La O O O O O O O La La La La O O O O O O O La Ta Ta La O O O O O O O La La Au Mg Au Mg Au Mg Au Mg Au Mg Au Mg Au Mg Au Mg Au Mg Au Mg Au Mg Au Mg Au Mg Au Mg Au Mg Au Mg Au Mg Au Mg Au Mg Au Mg Au Mg Au Mg Au Mg Au Mg Au Mg Au Mg Au Mg Au Mg Au Mg Au Mg Au Mg Au Mg Au Mg Au Mg Au Mg Au Mg Au Mg Au Mg Au Mg Au Mg Au Mg Au Mg", "substrate_atoms": 132, "positions_from_the_learned_potential_A": [[-5.81, 7.46, 7.08], [-2.54, 2.22, 7.61], [-0.37, 5.9, 7.37], [-0.39, 1.55, 7.57], [-3.84, 4.07, 7.95], [-3.55, 0.12, 7.88], [-4.23, 1.98, 9.62], [-5.83, 4.2, 10.08], [-5.71, 7.4, 9.5], [-0.91, 5.72, 9.55], [-3.78, 0.05, 9.88], [-3.95, 3.96, 9.84], [-6.75, 1.91, 9.96], [-1.92, 3.41, 9.67], [-1.88, 0.31, 10.15], [-3.46, 5.85, 10.17], [-3.84, 3.67, 11.85], [-4.13, 0.25, 11.8], [-0.63, 5.85, 11.95], [-0.37, 1.94, 12.3], [-5.04, 5.81, 12.49], [-1.68, 0.0, 12.95], [-1.68, 3.87, 12.95], [-5.05, 1.94, 13.4], [-2.99, 5.81, 13.6], [-2.78, 1.94, 13.92], [-5.94, 4.14, 14.13], [-5.94, 7.48, 14.13], [-6.59, 1.94, 15.66], [-1.51, 4.14, 15.69], [-1.51, 7.48, 15.69], [-3.37, 5.81, 15.9], [-6.31, 0.0, 16.07], [-6.31, 3.87, 16.07], [-2.52, 1.94, 16.23], [-4.38, 3.61, 16.45], [-4.38, 0.27, 16.45], [-6.04, 5.81, 16.47], [-6.68, 3.61, 18.0], [-6.68, 0.27, 18.0], [-3.11, 5.81, 18.22], [-2.9, 1.94, 18.54], [-0.84, 5.81, 18.73], [-4.21, 0.0, 19.19], [-4.21, 3.87, 19.19], [-0.85, 1.94, 19.65], [-5.56, 5.81, 19.95], [-5.24, 1.98, 20.19], [-1.72, 4.12, 20.35], [-1.78, 7.45, 20.33], [-2.4, 1.9, 21.91], [-4.02, 4.15, 21.83], [-4.04, 7.46, 21.86], [-5.78, 5.84, 22.25], [-2.13, 7.66, 22.22], [-2.13, 3.85, 22.22], [-5.01, 1.92, 22.52], [-0.25, 3.42, 22.76], [-0.27, 0.4, 22.66], [-1.77, 5.76, 22.75], [-2.65, 3.5, 24.14], [-2.62, 0.17, 24.19], [-5.33, 5.42, 24.88], [-5.8, 1.66, 24.85], [-3.03, 5.65, 25.04], [-7.14, 3.68, 25.06], [-12.54, 7.46, 7.08], [-9.27, 2.22, 7.61], [-7.1, 5.9, 7.37], [-7.12, 1.55, 7.57], [-10.58, 4.07, 7.95], [-10.29, 0.12, 7.88], [-10.97, 1.98, 9.62], [-12.56, 4.2, 10.08], [-12.45, 7.4, 9.5], [-7.65, 5.72, 9.55], [-10.51, 0.05, 9.88], [-10.69, 3.96, 9.84], [-0.01, 1.91, 9.96], [-8.65, 3.41, 9.67], [-8.61, 0.31, 10.15], [-10.19, 5.85, 10.17], [-10.58, 3.67, 11.85], [-10.86, 0.25, 11.8], [-7.37, 5.85, 11.95], [-7.11, 1.94, 12.3], [-11.78, 5.81, 12.49], [-8.42, 0.0, 12.95], [-8.42, 3.87, 12.95], [-11.79, 1.94, 13.4], [-9.73, 5.81, 13.6], [-9.51, 1.94, 13.92], [-12.67, 4.14, 14.13], [-12.67, 7.48, 14.13], [-13.32, 1.94, 15.66], [-8.25, 4.14, 15.69], [-8.25, 7.48, 15.69], [-10.1, 5.81, 15.9], [-13.05, 0.0, 16.07], [-13.05, 3.87, 16.07], [-9.26, 1.94, 16.23], [-11.11, 3.61, 16.45], [-11.11, 0.27, 16.45], [-12.77, 5.81, 16.47], [-13.42, 3.61, 18.0], [-13.42, 0.27, 18.0], [-9.85, 5.81, 18.22], [-9.63, 1.94, 18.54], [-7.57, 5.81, 18.73], [-10.94, 0.0, 19.19], [-10.94, 3.87, 19.19], [-7.58, 1.94, 19.65], [-12.3, 5.87, 19.99], [-12.03, 1.92, 20.28], [-8.51, 4.11, 20.24], [-8.81, 7.53, 20.28], [-9.13, 2.0, 21.88], [-10.77, 4.22, 21.8], [-10.7, 7.54, 22.57], [-12.54, 5.84, 22.36], [-8.69, 0.07, 22.23], [-8.85, 4.0, 22.21], [-11.64, 2.07, 22.55], [-6.88, 3.59, 22.64], [-6.8, 0.39, 22.03], [-8.27, 5.88, 22.42], [-9.19, 3.83, 24.07], [-8.56, 0.33, 24.18], [-12.08, 5.83, 24.57], [-12.07, 1.57, 24.96], [-10.6, 7.48, 25.14], [-0.97, 1.83, 24.67], [-3.39, 6.9, 39.0], [-1.15, 5.61, 38.36], [-1.15, 0.45, 37.38], [-3.4, 6.91, 36.33], [-1.15, 5.62, 35.43], [-1.15, 0.46, 34.48], [-3.4, 6.92, 33.52], [-1.15, 5.63, 32.56], [-1.14, 0.54, 31.48], [-3.35, 6.95, 30.64], [-1.19, 5.89, 29.34], [-1.2, 0.8, 28.37], [-3.46, 7.15, 27.76], [-12.96, 5.19, 26.13], [-7.88, 6.9, 39.0], [-5.64, 5.61, 38.36], [-5.64, 0.45, 37.38], [-7.89, 6.91, 36.33], [-5.64, 5.62, 35.43], [-5.64, 0.46, 34.48], [-7.89, 6.92, 33.52], [-5.64, 5.63, 32.56], [-5.63, 0.44, 31.58], [-7.86, 6.88, 30.65], [-5.58, 5.67, 29.72], [-5.83, 0.48, 28.69], [-8.14, 6.63, 27.5], [-5.65, 5.81, 26.89], [-5.64, 3.03, 39.0], [-3.39, 1.74, 38.36], [-3.4, 4.32, 37.38], [-5.64, 3.04, 36.33], [-3.4, 1.75, 35.43], [-3.4, 4.33, 34.48], [-5.64, 3.05, 33.52], [-3.4, 1.76, 32.56], [-3.39, 4.35, 31.58], [-5.62, 3.06, 30.71], [-3.42, 1.79, 29.69], [-3.31, 4.39, 28.59], [-5.55, 3.15, 27.9], [-4.35, 1.46, 26.18], [-12.38, 6.9, 39.0], [-10.13, 5.61, 38.36], [-10.13, 0.45, 37.38], [-12.38, 6.91, 36.33], [-10.13, 5.62, 35.43], [-10.13, 0.46, 34.48], [-12.38, 6.92, 33.52], [-10.13, 5.63, 32.56], [-10.14, 0.46, 31.62], [-12.41, 6.91, 30.7], [-10.08, 5.61, 29.74], [-10.09, 0.4, 28.82], [-12.38, 7.12, 27.88], [-10.04, 4.68, 27.14], [-10.13, 3.03, 39.0], [-7.88, 1.74, 38.36], [-7.89, 4.32, 37.38], [-10.13, 3.04, 36.33], [-7.89, 1.75, 35.43], [-7.89, 4.33, 34.48], [-10.13, 3.05, 33.52], [-7.89, 1.76, 32.56], [-7.9, 4.33, 31.66], [-10.17, 3.04, 30.62], [-7.88, 1.74, 29.88], [-7.79, 4.28, 28.85], [-8.95, 2.21, 27.26], [-7.24, 0.49, 25.57], [-1.15, 3.03, 39.0], [-12.38, 1.74, 38.36], [-12.38, 4.32, 37.38], [-1.15, 3.04, 36.33], [-12.38, 1.75, 35.43], [-12.38, 4.33, 34.48], [-1.15, 3.05, 33.52], [-12.38, 1.76, 32.56], [-12.38, 4.32, 31.69], [-1.17, 3.18, 30.53], [-12.41, 1.77, 29.67], [-12.41, 4.42, 28.92], [-1.02, 3.43, 27.4], [-11.9, 2.16, 26.89]], "relaxed_positions_A": [[-5.81, 7.46, 7.08], [-2.54, 2.22, 7.61], [-0.37, 5.9, 7.37], [-0.39, 1.55, 7.57], [-3.84, 4.07, 7.95], [-3.55, 0.12, 7.88], [-4.23, 1.98, 9.62], [-5.83, 4.2, 10.08], [-5.71, 7.4, 9.5], [-0.91, 5.72, 9.55], [-3.78, 0.05, 9.88], [-3.95, 3.96, 9.84], [-6.75, 1.91, 9.96], [-1.92, 3.41, 9.67], [-1.88, 0.31, 10.15], [-3.46, 5.85, 10.17], [-3.84, 3.67, 11.85], [-4.13, 0.25, 11.8], [-0.63, 5.85, 11.95], [-0.37, 1.94, 12.3], [-5.04, 5.81, 12.49], [-1.68, 0.0, 12.95], [-1.68, 3.87, 12.95], [-5.05, 1.94, 13.4], [-2.99, 5.81, 13.6], [-2.78, 1.94, 13.92], [-5.94, 4.14, 14.13], [-5.94, 7.48, 14.13], [-6.59, 1.94, 15.66], [-1.51, 4.14, 15.69], [-1.51, 7.48, 15.69], [-3.37, 5.81, 15.9], [-6.31, 0.0, 16.07], [-6.31, 3.87, 16.07], [-2.52, 1.94, 16.23], [-4.38, 3.61, 16.45], [-4.38, 0.27, 16.45], [-6.04, 5.81, 16.47], [-6.68, 3.61, 18.0], [-6.68, 0.27, 18.0], [-3.11, 5.81, 18.22], [-2.9, 1.94, 18.54], [-0.84, 5.81, 18.73], [-4.21, 0.0, 19.19], [-4.21, 3.87, 19.19], [-0.85, 1.94, 19.65], [-5.57, 5.81, 19.94], [-5.24, 1.98, 20.18], [-1.75, 4.12, 20.32], [-1.8, 7.46, 20.31], [-2.39, 1.91, 21.9], [-4.03, 4.15, 21.83], [-4.04, 7.47, 21.84], [-5.78, 5.84, 22.24], [-2.12, 7.66, 22.21], [-2.13, 3.87, 22.21], [-5.0, 1.91, 22.52], [-0.24, 3.44, 22.73], [-0.26, 0.4, 22.64], [-1.76, 5.77, 22.72], [-2.67, 3.52, 24.11], [-2.63, 0.19, 24.16], [-5.36, 5.46, 24.88], [-5.8, 1.63, 24.85], [-3.05, 5.66, 25.04], [-7.12, 3.65, 25.06], [-12.54, 7.46, 7.08], [-9.27, 2.22, 7.61], [-7.1, 5.9, 7.37], [-7.12, 1.55, 7.57], [-10.58, 4.07, 7.95], [-10.29, 0.12, 7.88], [-10.97, 1.98, 9.62], [-12.56, 4.2, 10.08], [-12.45, 7.4, 9.5], [-7.65, 5.72, 9.55], [-10.51, 0.05, 9.88], [-10.69, 3.96, 9.84], [-0.01, 1.91, 9.96], [-8.65, 3.41, 9.67], [-8.61, 0.31, 10.15], [-10.19, 5.85, 10.17], [-10.58, 3.67, 11.85], [-10.86, 0.25, 11.8], [-7.37, 5.85, 11.95], [-7.11, 1.94, 12.3], [-11.78, 5.81, 12.49], [-8.42, 0.0, 12.95], [-8.42, 3.87, 12.95], [-11.79, 1.94, 13.4], [-9.73, 5.81, 13.6], [-9.51, 1.94, 13.92], [-12.67, 4.14, 14.13], [-12.67, 7.48, 14.13], [-13.32, 1.94, 15.66], [-8.25, 4.14, 15.69], [-8.25, 7.48, 15.69], [-10.1, 5.81, 15.9], [-13.05, 0.0, 16.07], [-13.05, 3.87, 16.07], [-9.26, 1.94, 16.23], [-11.11, 3.61, 16.45], [-11.11, 0.27, 16.45], [-12.77, 5.81, 16.47], [-13.42, 3.61, 18.0], [-13.42, 0.27, 18.0], [-9.85, 5.81, 18.22], [-9.63, 1.94, 18.54], [-7.57, 5.81, 18.73], [-10.94, 0.0, 19.19], [-10.94, 3.87, 19.19], [-7.58, 1.94, 19.65], [-12.3, 5.87, 19.99], [-12.03, 1.92, 20.27], [-8.53, 4.1, 20.22], [-8.79, 7.54, 20.25], [-9.13, 2.0, 21.9], [-10.77, 4.2, 21.81], [-10.7, 7.55, 22.53], [-12.53, 5.83, 22.37], [-8.7, 0.05, 22.22], [-8.84, 4.0, 22.21], [-11.64, 2.07, 22.55], [-6.88, 3.59, 22.62], [-6.8, 0.39, 22.03], [-8.27, 5.87, 22.37], [-9.16, 3.85, 24.08], [-8.56, 0.26, 24.16], [-12.07, 5.83, 24.59], [-12.09, 1.59, 24.96], [-10.61, 7.49, 25.15], [-0.99, 1.85, 24.66], [-3.4, 6.93, 39.09], [-1.16, 5.64, 38.44], [-1.16, 0.48, 37.47], [-3.41, 6.94, 36.42], [-1.16, 5.65, 35.52], [-1.16, 0.49, 34.57], [-3.4, 6.95, 33.61], [-1.16, 5.66, 32.65], [-1.17, 0.59, 31.45], [-3.36, 6.96, 30.69], [-1.19, 5.92, 29.34], [-1.24, 0.84, 28.37], [-3.5, 7.15, 27.81], [-12.96, 5.21, 26.15], [-7.89, 6.93, 39.09], [-5.65, 5.64, 38.44], [-5.65, 0.48, 37.47], [-7.9, 6.94, 36.42], [-5.65, 5.65, 35.52], [-5.65, 0.49, 34.57], [-7.9, 6.95, 33.61], [-5.65, 5.66, 32.65], [-5.64, 0.47, 31.62], [-7.86, 6.89, 30.7], [-5.57, 5.66, 29.77], [-5.88, 0.5, 28.69], [-8.15, 6.65, 27.53], [-5.66, 5.8, 26.92], [-5.65, 3.05, 39.09], [-3.4, 1.77, 38.44], [-3.4, 4.35, 37.47], [-5.65, 3.06, 36.42], [-3.41, 1.77, 35.52], [-3.4, 4.36, 34.57], [-5.65, 3.07, 33.61], [-3.4, 1.78, 32.65], [-3.39, 4.38, 31.61], [-5.63, 3.08, 30.78], [-3.46, 1.79, 29.71], [-3.3, 4.4, 28.6], [-5.53, 3.15, 27.94], [-4.36, 1.45, 26.21], [-12.38, 6.93, 39.09], [-10.14, 5.64, 38.44], [-10.14, 0.48, 37.47], [-12.39, 6.94, 36.42], [-10.14, 5.65, 35.52], [-10.14, 0.49, 34.57], [-12.39, 6.95, 33.61], [-10.14, 5.66, 32.65], [-10.14, 0.46, 31.64], [-12.42, 6.91, 30.76], [-10.08, 5.6, 29.79], [-10.11, 0.39, 28.83], [-12.41, 7.14, 27.91], [-10.02, 4.62, 27.14], [-10.14, 3.05, 39.09], [-7.89, 1.77, 38.44], [-7.89, 4.35, 37.47], [-10.14, 3.06, 36.42], [-7.9, 1.77, 35.52], [-7.89, 4.36, 34.57], [-10.14, 3.07, 33.61], [-7.9, 1.78, 32.65], [-7.92, 4.36, 31.68], [-10.18, 3.04, 30.67], [-7.89, 1.75, 29.94], [-7.78, 4.27, 28.84], [-8.92, 2.15, 27.27], [-7.21, 0.41, 25.53], [-1.16, 3.05, 39.09], [-12.38, 1.77, 38.44], [-12.38, 4.35, 37.47], [-1.16, 3.06, 36.42], [-12.39, 1.77, 35.52], [-12.39, 4.36, 34.57], [-1.16, 3.07, 33.61], [-12.39, 1.78, 32.65], [-12.38, 4.34, 31.74], [-1.18, 3.22, 30.56], [-12.43, 1.76, 29.72], [-12.41, 4.44, 28.95], [-1.0, 3.44, 27.41], [-11.9, 2.16, 26.9]], "largest_force_eV_per_A": 0.028}, "notes_on_the_results": {"warnings": ["La₃TaO₇'s bare levels, and so the dipole, are those of its partly filled plane, and may be far from a real surface's. So may the line-up, where the crystals hardly bond.", "The joined cell has rearranged, moving an atom of La in La₃TaO₇ by 2.4 Å and an atom of Mg in MgAu by 2.1 Å, and another search could end elsewhere.", "The crystals have begun to react or mix, and the values include that. These atoms have lost at least half of their shortest bonds to their own crystal, and are bonded to the other: 3 Mg of MgAu (from Au to O).", "Alone, the slab of La₃TaO₇ has rearranged, moving an atom of La by 2.3 Å, much as in the joined cell. Its bare levels are that slab's, and the work is measured against it."]}, "run_times": ["structure search with the learned potential PET-MAD and D3 (216 atoms): 1,080 s on 16 vCPUs (AMD EPYC).", "r²SCAN+rVV10 potentials and edges of a bulk crystal in our DFT code (22 atoms): 7 s on 16 vCPUs (AMD EPYC).", "HSE06 band edges of a bulk crystal in our DFT code (22 atoms): 7 s on 60 vCPUs (AMD EPYC).", "r²SCAN+rVV10 relaxation of a slab in our DFT code, 7 runs (84 to 216 atoms): 110 to 3,590 s each on 16 vCPUs (Intel Xeon).", "r²SCAN+rVV10 single point of a slab in our DFT code, 3 runs (216 atoms): 475 to 994 s each on 60 vCPUs (AMD EPYC, Intel Xeon).", "r²SCAN+rVV10 single point of a slab in our DFT code, 4 runs (84 to 132 atoms): 87 to 591 s each on 16 vCPUs (Intel Xeon)."]}